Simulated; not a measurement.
{"formula": "Zr2AgIn5", "space_group": "Pbam", "property": "plasma frequency and Fermi velocity", "method": {"name": "r²SCAN", "program": "The DFT code and BoltzTraP2 26.3.1", "known_error": "In our tests on 28 metals, its plasma frequencies missed the measured ones by 13% in the median and were mostly too high, most of all in the magnets Fe and FeSn, at 1.7 and 2.6 times the measured."}, "notes": ["BoltzTraP2 interpolated the bands from 760 irreducible k-points. The sums over the Fermi surface are at 300 K, without spin–orbit coupling. The plasma frequency is Drude's, unscreened. All electrons are taken to have one mean free path λ, which isn't calculated. Correlations that make electrons heavier are left out."], "structure": {"cell": {"a": 6.22, "b": 12.382, "c": 4.435}, "sites": [["Zr", "4g", 0.2259, 0.3677, 0], ["Ag", "2b", 0, 0, 0.5], ["In", "2d", 0, 0.5, 0.5], ["In", "4g", 0.2241, 0.1148, 0], ["In", "4h", 0.0168, 0.7576, 0.5]], "relaxed_in": "r²SCAN", "starting_structure": "a guess, made by putting other elements into another crystal's structure, and relaxing or resizing it with learned potentials"}, "values": {"plasma_frequency_eV": 4.47, "rms_fermi_velocity_1e5_m_per_s": 7.62, "resistivity_times_mean_free_path_1e-16_ohm_m2": 19.7, "lowest_plasma_frequency_eV": 4.34, "highest_plasma_frequency_eV": 4.58, "resistivity_times_mean_free_path_along_best_axis_1e-16_ohm_m2": 17.9, "resistivity_times_mean_free_path_along_worst_axis_1e-16_ohm_m2": 20.8}, "ground_state": {"method": "r²SCAN", "program": "dft", "energy_above_hull_meV_per_atom": 0, "magnetic_order": "none"}, "notes_on_the_results": {"notes": ["The plasma frequency is 4.58 eV along c, 4.48 along a and 4.34 along b, with a root mean square of 4.47. On their own k-mesh, these sums have 0.28 states per eV and atom at the Fermi level.", "The resistivity times λ is 17.9 × 10⁻¹⁶ Ω m² along c, 20.6 along b and 20.8 along a, with a harmonic mean of 19.7."]}, "run_times": {"this_property": ["r²SCAN single point with band energies, 7 runs (16 atoms, 140 k-points): from 15 s (bands at 50 k-points) to 58 s (bands at 760 k-points) on 16 vCPUs (AMD EPYC), summing to 4.0 min.", "BoltzTraP2, band interpolation and Boltzmann transport, 4 runs (16 atoms, 7 bands): from 6 s (50 irreducible k-points) to 9 s (760 irreducible k-points) on 4 vCPUs (Intel Xeon), summing to 29 s.", "Together these used 67 vCPU-minutes."]}}